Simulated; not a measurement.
{"formula": "Zr5MnBi3", "space_group": "P-62m", "property": "Bader charges", "method": {"name": "r²SCAN, with Bader's analysis of the density", "program": "our DFT code", "known_error": "In our tests on over 100 crystals, our DFT code's and VASP's mean charges of an element differed by 0.01 e in the median, and by about 0.3 e at most, in perchlorates, where our DFT code's match a calculation with all the electrons."}, "notes": ["Sites are numbered by element in the order of the structure's list, and are given only where an element's atoms differ by 0.05 e or more.", "A Bader charge is not an oxidation state: in a salt it's usually smaller, and in an alloy it also counts how the atoms share the space.", "Our own script averages the atoms' charges, and gives any maximum of the density on a bond between two like atoms of a non-metal or metalloid to those atoms.", "Electrons between the atoms, as in an electride, count as an atom's unless the density has a maximum there.", "The values leave out spin–orbit coupling.", "The remaining notes are on the crystal's structure and ground state.", "r²SCAN can give a metal moments that are too large, or that the real one lacks, and can choose the wrong order."], "structure": {"cell": {"a": 8.869, "c": 5.899}, "sites": [["Zr", "3f", 0.2468, 0, 0], ["Zr", "3g", 0.7153, 0, 0.5], ["Zr", "4h", "1/3", "2/3", 0.2531], ["Mn", "2e", 0, 0, 0.2892], ["Bi", "3f", 0.6062, 0, 0], ["Bi", "3g", 0.3715, 0, 0.5]], "relaxed_in": "r²SCAN", "starting_structure": "a guess, made by putting other elements into a known structure and scaling its cell"}, "values": {"mean_charges_e": {"Zr": 1.01, "Mn": -0.86, "Bi": -1.39}, "charges_of_unlike_sites_e": {"Zr1": 1.15, "Zr2": 1.1, "Zr3": 0.83, "Bi1": -1.44, "Bi2": -1.34}, "mean_basin_volumes_Å3": {"Zr": 17.7, "Mn": 19.5, "Bi": 30.9}}, "ground_state": {"method": "r²SCAN", "program": "our DFT code", "energy_above_hull_meV_per_atom": 49, "magnetic_order": "antiferromagnetic"}, "notes_on_the_results": {"notes": ["The remaining notes are on the crystal's structure and ground state.", "The crystal's relaxation began in space group P6_3/mcm with 18 atoms in the primitive cell, and didn't keep that symmetry.", "Against the structure on which the magnetic orders were first compared, the lowest one's relaxation shifts atoms by up to 0.23 Å."]}, "run_times": {"this_property": ["Our DFT code, r²SCAN single point with Bader charges (36 atoms, 240 k-points, spin-polarised): 2.2 min on 16 vCPUs (AMD EPYC)."]}}